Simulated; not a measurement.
{"formula": "FrK2Ag3Sb2", "space_group": "R-3m", "property": "effective masses", "method": {"name": "r²SCAN+rVV10 without spin–orbit coupling or phonons, as the bare bands' conductivity masses, averaged over each edge's carriers at 300 K", "program": "The DFT code and BoltzTraP2 26.3.1", "known_error": "In our tests against HSE06 with spin–orbit coupling, r²SCAN's mean masses were 8% off for the electrons of 12 semiconductors and 13% off for the holes of nine, which were mostly too light."}, "notes": ["A carrier's mass is the harmonic mean over directions.", "The distance to the next band is the least at one k-point, among the states within 0.1 eV of the edge.", "Spin–orbit coupling on its heavy atoms can change the masses markedly.", "Spin–orbit coupling splits a degenerate valence top, and can make the holes' density-of-states mass lighter.", "Coordinates of k are in the reciprocal axes of the conventional cell.", "The remaining notes are on the crystal's structure and ground state.", "Nearly all the compounds of Fr from which the hull is built are copies of like elements' compounds, so a missing competing phase is likelier than usual.", "The gap in r²SCAN+rVV10 is typically 20 to 30% too narrow, by our tests.", "With spin–orbit coupling a gap in r²SCAN+rVV10 is usually too narrow, so it needn't be nearer the real one than the gap without."], "caution": "Some of these results are doubtful; see the notes after them.", "values": {"electron_mass_mₑ": 0.27, "electron_masses_by_direction_mₑ": {"in the ab plane": 0.22, "along c": 0.52}, "electron_density_of_states_mass_mₑ": 0.28, "effective_density_of_conduction_states_at_300_K_per_cm3": 3.7e+18, "conduction_bottom_at": "zone-boundary point k = (0, 0, 1.5)", "distance_to_the_next_conduction_band_eV": 0.81, "hole_mass_mₑ": 0.65, "hole_masses_by_direction_mₑ": {"in the ab plane": 0.86, "along c": 0.43}, "hole_density_of_states_mass_mₑ": 4.0, "effective_density_of_valence_states_at_300_K_per_cm3": 2e+20, "valence_top_at": "zone-boundary point k = (0, 0, 1.5)", "distance_to_the_next_valence_band_eV": 0.0}, "structure": {"cell": {"a": 6.236, "c": 22.979}, "sites": [["Fr", "3a", 0, 0, 0], ["K", "6c", 0, 0, 0.4138], ["Ag", "9d", 0.5, 0, 0.5], ["Sb", "6c", 0, 0, 0.2546]], "relaxed_in": "r²SCAN+rVV10", "starting_structure": "a guess, made by putting other elements into another crystal's structure, with its cell estimated from like compounds, by learned potentials and a fit to DFT's volumes"}, "ground_state": {"method": "r²SCAN+rVV10", "program": "dft", "energy_above_hull_meV_per_atom": 0, "magnetic_order": "none"}, "notes_on_the_results": {"notes": ["Two bands meet at the valence top, to within 5 meV.", "HSE06 puts the valence top near k = (0.16, 0.42, 1), so the holes' masses may differ from these."]}, "run_times": {"this_property": ["r²SCAN+rVV10 single point with band energies (8 atoms, 49 k-points, bands at 32 k-points): 23 s on 4 vCPUs (AMD EPYC).", "r²SCAN+rVV10 single point with band energies, 5 runs (8 atoms, 49 k-points): from 17 s (bands at 202 k-points) to 26 s (bands at 320 k-points) on 16 vCPUs (AMD EPYC), summing to 1.8 min.", "BoltzTraP2, band interpolation and Boltzmann transport (8 atoms, 4 bands, 712 irreducible k-points): 18 s on 4 vCPUs (AMD EPYC).", "Together these used 32 vCPU-minutes."]}}